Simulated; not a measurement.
{"film": "amorphous In–Zn oxide (In:Zn = 5:1)", "defect": "one F in place of an O", "series": "F atoms in place of O in amorphous In–Zn oxide (In:Zn = 5:1), from site to site", "method": "Plane-wave PAW DFT in our DFT code, at the one k-point (¼, ¼, ¼) and at the film's own fixed lattice. r²SCAN found the structures, with the middle of a smooth cutoff at 330 eV in the searches and then at 540 eV. HSE06, DD-PBE0 and HISS are single points at those structures, at 510 eV. DD-PBE0 has 1/ε∞ = 0.244 of exact exchange, by the film's calculated ε∞, and HISS is a double range-separated hybrid. An even number of electrons was relaxed without spin, and then tested for a lower magnetic state in r²SCAN, but not in the hybrids. \"HSE06, relaxed\" is no single point, but has each structure converged again in HSE06. At each charge DFT relaxed starting structures about the site. Where a first round of those gave a form of the wanted sort, with an even number of electrons, a learned potential proposed more. The lowest form of that sort was taken, which needn't be the lowest in the cell. Where hops were searched, it then settled, step by step, into any lower minimum that it reaches with its charge kept, either over less than 0.2 eV or, if that minimum is no hop away, by a way no higher than its lowest hop. The film wasn't annealed about it. At +1 it's the ion F⁻ at the chosen O's site, or within 2.5 Å of it. At −1, r²SCAN searched for a form that traps two further electrons on metals, of which one lies within 4.2 Å of that site or of the ion. Where there is none, or the level (+1/−1) lies over the conduction edge, it's a shallow donor as far as this search shows, and any such trap is at most metastable. Its starts had the ion at or beside its site, so that form and level are for an ion that has had no time to diffuse away. Parting into a neutral vacancy and a distant ion is often lower, and is estimated apart, where both were calculated. That adds the vacancy's formation energy to that of the added ion that is its cell's lowest in r²SCAN, with no interaction or barrier. Charge 0 wasn't searched, since all three traps of one electron that we tested gave it to the band in a larger cell. A hop moves the defect by over 1.5 Å, or changes which anions are bonded to each other. It keeps its charge all the way, and in r²SCAN has a barrier back of at least 0.15 eV. Ways on which the charge leaves for a band weren't aimed at, and don't count. A move of under 2.5 Å counts only if the ion both loses a metal and gains one. Changing places with an O was hardly searched. A hop may only cross the void that it's in, and leaving that can take several times as much, so the lowest doesn't show how mobile it is. Its hops were aimed at places between the film's atoms. Most leave its own site vacant, though an O may move in. Those by way of a second vacancy, which may be far lower, weren't searched. A hop's barrier is r²SCAN's highest saddle over the start, with no zero-point energy or correction for images. Where it has several, those within 0.1 eV of that one were tested too, and some lower ones, as where its prefactor is large. Its rate adds the waiting time over any of them that lengthens the wait by a quarter or more in some method. An untested one may still be the slowest. A rate is along that one way, and counts no time in any minimum but the start. A hop's end may fall further. A single hop may be undone, so these aren't the activation energies of diffusion. Climbing-image nudged elastic bands (NEBs) ran towards the likeliest neighbouring minima. A saddle was sought at each hump, and any that converged was relaxed down both sides, until saddles, or NEBs with no hump, joined the two ends, or a few rounds had run. The lowest hops found are given, with each sort of end in turn. Rates are from harmonic transition-state theory with quantum modes and no thermal expansion, times Skodje and Truhlar's tunnelling factor for a parabolic barrier. A prefactor is one saddle's rate divided by exp(−barrier/kT), so it includes the zero-point energy, which the barrier leaves out. Every method's rate has r²SCAN's prefactor, in which any other mode within 15 cm⁻¹ of zero counts as 15. The modes are the whole cell's, at the lower cutoff. Structures and charges are r²SCAN's. A way that was still unjoined after a few rounds of NEBs was dropped, unless those put it under every joined hop, in which case more were run. In, Ga and Zn count as bonded to O, F or N within 2.65, 2.35 and 2.5 Å, and to Cl within 0.35 more. Two anions are bonded within 2.1 Å, or 2.3 with Cl. A metal's count of O leaves out an added O₂. Its bond to O is broken or made if it passes that length by 0.15 Å on both sides.", "film's_making": "The film is modelled by 7 cubic, periodic and stoichiometric cells of 174 atoms, with no surface and no hydrogen of their own. A learned potential cooled each from a melt, at 30 K/ps from 1,900 to 700 K, at no pressure. Most compositions were cooled more slowly, but those like this one then tend to crystallise. 1 more of this film's cells was dropped for beginning to crystallise. r²SCAN relaxed the cells to zero pressure, though a cube keeps a shear stress of about 1 GPa, and aged them: it put a vacancy (neutral, and +2) or a proton at each O, or a hydride beside each metal atom, relaxed, undid that and relaxed again, and kept any form that was over 0.04 eV lower with no O–O or metal–metal bond. A wider search can still find lower ones. A sputtered or ALD film isn't made so, and its structure may differ.", "known_errors": "At 14 sites of seven such defects in two compositions, r²SCAN's search was repeated with about twice the starts and paths. Two, of F and Cl in an O's place, found lower starts and hadn't ended. Of the others' 14 lowest barriers, eight stayed within 0.05 eV, and six fell, by 3 to 23%, so a lower hop is often missed. Converged again in cells four times as large, in r²SCAN at the lower cutoff, 13 barriers moved by 0.06 eV (root mean square; 4% of their mean), and one of them by about 20%. Another, which moves 26 atoms, didn't converge there. At the same structures, 94 r²SCAN barriers, none of them O₂'s, differed in VASP by 0.05 eV (root mean square; 4% of their mean), and the oxide ion's by 9%. Against the RPA at the same structures, 131 barriers of F, Cl, N₂ and the oxide ion differed by 8% in r²SCAN, 4% in HSE06, 5% in DD-PBE0 and 14% in HISS (root mean squares, over their mean of 1.3 eV). These defects' prefactors weren't tested, and nor was the harmonic approximation.", "lab_check": "We know of no measured barrier or rate that is surely this defect's, so these values are unchecked.", "cell": {"atoms": "In60 Zn12 O102", "side_Å": 13.24, "film's_density_g/cm³": 6.63}, "site": "cell 3, site 139 (In3Zn), an O that was chosen at random, apart from its cell's others", "charges": [{"charge": "+1", "start": {"it_is": "a fluoride ion", "its_anions": [{"atom": "F", "its_metals_(and_how_many_O_each_has)": "In at 2.19 Å (5 O), In at 2.26 Å (5 O), In at 2.58 Å (5 O)", "Bader_charge_e": -0.81}]}, "search": "36 relaxations at neighbouring places, 34 NEBs and 37 saddles, some of which may be the same", "hops": [{"hop": "F moves to another place", "its_move_Å": 3.46, "its_metals": {"kept": "none", "lost": "In3", "gained": "In3"}, "from_its_site_at_the_start_and_the_end_Å": [0.4, 3.4], "an_O_ends_within_1_Å_of_where_it_was": false, "saddles_on_the_way": 5, "film's_change": {"furthest_move": "F by 3.46 Å", "move_over_0.5_Å": "1 F, 1 In and 2 O", "bonds_broken": "1 In–O", "bonds_made": "1 In–O"}, "saddle": {"its_unstable_mode_moves_most": "F", "its_anions": [{"atom": "F", "its_metals_(and_how_many_O_each_has)": "In at 2.17 Å (5 O), In at 2.62 Å (4 O)", "Bader_charge_e": -0.81}], "atoms_within_3.5_Å_of_the_moving_F_xyz": "F 0.00 0.00 0.00; In 1.97 0.10 -0.91; In -0.17 2.61 -0.14; In 0.33 -2.56 -0.62; O 2.15 1.23 1.05; O 2.08 -1.77 0.11; O -1.58 1.81 -1.34; In 0.53 0.95 2.54; O -1.49 0.40 2.57; O 1.62 2.18 -1.29; O 1.32 -1.14 -2.67; Zn -2.90 -0.32 1.39; O -3.11 -1.04 -0.44; Zn -2.98 0.53 -1.48; O -0.67 -3.19 1.14; O -0.54 2.85 1.95", "imaginary_wavenumber_cm⁻¹": 108}, "end": {"it_is": "a fluoride ion", "its_anions": [{"atom": "F", "its_metals_(and_how_many_O_each_has)": "In at 2.28 Å (5 O), In at 2.29 Å (6 O), In at 2.33 Å (4 O)", "Bader_charge_e": -0.79}]}, "end_over_the_start_eV": {"r²SCAN": 0.52, "HSE06": 0.38, "DD-PBE0": 0.39, "HISS": 0.26, "HSE06, relaxed": 0.37}, "barrier_eV": {"r²SCAN": 1.2, "HSE06": 0.98, "DD-PBE0": 0.99, "HISS": 0.81, "HSE06, relaxed": 1.01}, "barrier's_range_across_methods": {"eV": 0.39, "percent_of_their_mean": 39}, "zero-point_change_eV": 0.08, "other_saddles_that_slow_it": [{"over_r²SCAN's_highest_eV": {"r²SCAN": -0.04, "HSE06": 0.01, "DD-PBE0": 0.01, "HISS": 0.01}, "imaginary_wavenumber_cm⁻¹": 35, "zero-point_change_eV": 0.08, "prefactor_THz": {"100 °C": 0.048, "250 °C": 0.067, "400 °C": 0.078}}], "rates": {"100 °C": {"prefactor_THz": 0.081, "log10_of_the_rate_per_second": {"r²SCAN": -5.5, "HSE06": -2.8, "DD-PBE0": -3.0, "HISS": -0.6, "HSE06, relaxed": -3.2}, "range_in_decades": 4.9}, "250 °C": {"prefactor_THz": 0.12, "log10_of_the_rate_per_second": {"r²SCAN": -0.8, "HSE06": 1.1, "DD-PBE0": 1.0, "HISS": 2.7, "HSE06, relaxed": 0.9}, "range_in_decades": 3.5}, "400 °C": {"prefactor_THz": 0.14, "log10_of_the_rate_per_second": {"r²SCAN": 1.8, "HSE06": 3.3, "DD-PBE0": 3.2, "HISS": 4.6, "HSE06, relaxed": 3.1}, "range_in_decades": 2.7}}, "notes": ["Its rates count the other saddle given too, while the barrier and the prefactor beside them are those of r²SCAN's highest alone. A height over it is from single points at both saddles, as the search left them, with spin tested only at a narrow gap. Relaxed HSE06 takes HSE06's."]}], "barriers_of_the_other_hops_that_were_found,_in_r²SCAN_at_the_lower_cutoff_eV": [1.65, 1.82, 1.86, 1.96, 2.14, 2.15, 3.73], "notes": ["While its hops were searched, it settled 0.25 eV under the first search's lowest form, in r²SCAN, and they start from there.", "r²SCAN's search also met a minimum 0.24 eV under the start, with the defect 3.0 Å away and 5 of the atoms moved by over 0.5 Å."]}], "note_on_the_runs": "A run of rough relaxations has up to four, with the time of all and the steps of the longest.", "run_times": ["rough r²SCAN relaxations of a search, in our DFT code, 10 runs (174 atoms): 340 to 2,979 s each on 4 vCPUs (AMD EPYC, Intel Xeon).", "rough r²SCAN bands, with their saddles and descents, in our DFT code, 34 runs (174 atoms): 174 to 4,575 s each on 4 vCPUs (AMD EPYC, AMD EPYC 9755, Intel Xeon).", "r²SCAN saddle search and single point, in our DFT code (174 atoms): 438 s on 8 vCPUs (AMD EPYC 9755).", "single points in HSE06, DD-PBE0, HISS, with the search for lower states, in our DFT code, 2 runs (174 atoms): 42 to 43 s each on one H100.", "HSE06 saddle search and single point, in our DFT code (174 atoms): 32 s on one H100.", "r²SCAN relaxation and single point, in our DFT code (174 atoms): 338 s on 8 vCPUs (AMD EPYC 9755).", "HSE06 relaxation and single point, in our DFT code (174 atoms): 40 s on one H100.", "the whole cell's rough r²SCAN force constants, by finite differences, in our DFT code, 3 runs (174 atoms): 216 to 225 s each on one H100.", "single points in r²SCAN, HSE06, DD-PBE0, HISS, with the search for lower states, in our DFT code, 2 runs (174 atoms): 50 to 51 s each on one H100."]}